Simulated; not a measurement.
{"material": "Pnma YScO₃(110) on R-3c TeO₃(01-12)", "family": "junctions of semiconductors and insulators", "design": {"substrate": "TeO3", "film": "YScO3", "fit": 1}, "method": "One abrupt interface between two stoichiometric slabs in vacuum, at 0 K, with the film strained to the substrate. Indices are on the axes of each space group's standard setting. Each crystal was relaxed beforehand in r²SCAN+rVV10 in VASP. The learned potential PET-MAD ranked its faces and endings, and with D3 chose the arrangement, and but for magnetic metals and some other magnets set the film's thinning and inner displacements and each slab's far face, which DFT holds as they are. r²SCAN+rVV10 in our DFT code (PAW, 480 eV, dipole correction) relaxed up to 6 Å on each side of the interface, and the same atoms of each slab alone, for up to three pairs of endings. The values are those of the pair with the highest work of separation less the cost of its two cuts, which is the potential's less what the bare slabs gain in DFT. Band edges are those of the unstrained bulk crystals in HSE06, plus any spin–orbit shift from r²SCAN in VASP, lined up by the atoms' potentials in each slab's middle, and followed to the interface along any field there.", "check_against_measurements": {"summary": "The valence offsets were compared with published measurements on 103 pairs, whatever face was measured, and the conduction offsets on 40, many of them derived from measured gaps. They were 0.91 and 0.93 eV off (root mean square). Half of the valence offsets were within 0.38 eV, but 19 missed by over 1 eV, and the worst by 3.9 eV. Sorted afterwards, those with a face that is said to be made neutral by a partly filled plane, or with a warning of a field, did no better than predicting no change, and those with a gap of over 6 eV were about 1.2 eV off. The work and the dipole are unchecked. About a fifth of the library was added after this comparison: most of its magnets, ordered alloys and semimetals, every crystal of over 24 atoms, and those with Pr, Nd or a noble gas.", "properties": {"valence offset": {"bar": "missed, with a mean error in a change of 0.92 eV, against a bar of 0.35 and 1.76 for predicting no change", "least_change_taken_as_resolved": "0.95 eV"}, "conduction offset": {"bar": "missed, with a mean error in a change of 0.70 eV, against a bar of 0.35 and 1.42 for predicting no change", "least_change_taken_as_resolved": "0.95 eV"}}}, "known_limit": "Our DFT code often warns that a k-mesh, which is shifted off Γ, lacks the crystal's symmetry. For 107 bulk crystals with that warning, the HSE06 gaps were within 0.1 eV of VASP's. Its effect on the slabs is untested.", "warnings": ["Nothing tests how far the two crystals would react in time, or whether this interface could be grown. Other faces, endings or oxygen contents can give very different values."], "caution": "Some of these results are doubtful; see the notes after them.", "substrate": {"formula": "TeO3", "space_group": "R-3c", "lattice_lengths_A": [4.883, 4.883, 13.041], "face": "(01-12)", "cells_in_the_ending": 1, "outer_planes_before_relaxing": "O, O₂ at 1.3 Å, Te₂ at 1.8 Å, O₂ at 2.3 Å (the cut goes through a plane of O₂, and leaves it partly filled, with O)", "on_the_relaxed_bare_face": "each element's outermost atom lies at a depth of 0.0 Å for O and 1.7 Å for Te", "hse06_gap_eV": 3.15, "r2scan_rvv10_gap_without_spin_orbit_coupling_eV": 2.13, "spin_orbit_coupling_included": true, "bare_ionisation_energy_eV": 11.16, "bare_electron_affinity_eV": 8.01}, "film": {"formula": "YScO3", "space_group": "Pnma", "lattice_lengths_A": [5.715, 7.888, 5.417], "face": "(110)", "cells_in_the_ending": 1, "outer_planes_before_relaxing": "Y, O₂ at 0.5 Å, O at 0.9 Å, Sc₂ at 1.5 Å (the cut goes through a plane of YO₃, and leaves it partly filled, with O₂)", "on_the_relaxed_bare_face": "each element's outermost atom lies at a depth of 0.0 Å for Y, 0.1 Å for O and 1.2 Å for Sc", "note": "The lattice lengths are the unstrained crystal's, and the bare levels the strained film's.", "hse06_gap_eV": 6.3, "r2scan_rvv10_gap_without_spin_orbit_coupling_eV": 5.03, "spin_orbit_coupling_included": true, "bare_ionisation_energy_eV": 5.68, "bare_electron_affinity_eV": -0.62}, "fit": "1 cell of YScO₃(110) on 2 of TeO₃(01-12), with [001] along [01-1-1], in 50.6 Å² and 176 atoms; the film is strained by +0.3% and −4.3% in the plane and +1.6% along its normal", "values": {"valence_offset_eV": 0.29, "conduction_offset_eV": 3.45, "work_of_separation_J_per_m2": 2.72, "shortest_distance_across_A": 1.9, "interface_dipole_eV": -5.19, "alignment": "staggered (type II), with the lower conduction edge in TeO₃ and the higher valence edge in YScO₃"}, "standard_errors": {}, "definitions": {"valence_offset_eV": "The film's valence edge less the substrate's.", "conduction_offset_eV": "The film's conduction edge less the substrate's.", "work_of_separation_J_per_m2": "The energy to part the interface into two relaxed slabs, with the film still strained.", "shortest_distance_across_A": "The shortest distance between an atom of the substrate and one of the film.", "interface_dipole_eV": "How far joining raises the film's levels against the substrate's, from where a common vacuum level puts them."}, "search": ["the learned potential PET-MAD, with D3's dispersion, relaxed 64 placings of 2 pairs of endings, and has a work of separation of 2.75 J/m² for this one", "TeO₃ ends, before relaxing and in one cell of its face, in O, O₂ at 1.3 Å, Te₂ at 1.8 Å, O₂ at 2.3 Å (the cut goes through a plane of O₂, and leaves it partly filled, with O)", "YScO₃ ends, before relaxing and in one cell of its face, in Y, O₂ at 0.5 Å, O at 0.9 Å, Sc₂ at 1.5 Å (the cut goes through a plane of YO₃, and leaves it partly filled, with O₂)"], "other_endings": ["in the same DFT with YScO₃ ending in O₂, YO at 0.7 Å, Sc₂ at 1.4 Å, YO at 2.1 Å (the cut goes through a plane of YO₃, and leaves it partly filled, with O₂), which ranks 0.25 J/m² behind: valence offset +0.64 eV, conduction offset +3.80 eV, dipole −3.08 eV and work of separation 2.59 J/m², with a bare ionisation energy of 7.43 eV for YScO₃ and O–Te nearest across (its joined cell's furthest atom, of O, moved 1.92 Å; less sure, for states deep in a bare slab's gap, a rearranged joined cell and the start of a reaction or of mixing)"], "bonding": "shortest distance across 1.90 Å (O–Te, the film's atom first); contacts within 1.17 times their covalent radii and 0.7 Å of both atoms' shortest: O–Te 4.0 per nm² at 1.90–1.93 Å, Sc–O 4.0 per nm² at 1.98–2.07 Å, Y–O 5.9 per nm² at 2.30–2.50 Å", "structure": {"cell_A": [[0.0, 5.181, 0.0], [-9.766, 0.0, 0.0], [0.0, 0.0, 53.76]], "symbols": "O O O Te Te O O O O O O Te Te O O O O O O Te Te O O O O O O Te Te O O O O O O Te Te O O O O O O Te Te O O O O O O Te Te O O O O O O Te Te O O O O O O Te Te O O O O O O Te Te O O O O O O Te Te O O O O O O Te Te O O O Y O O O Sc Sc O Y O O O O Y O Sc Sc O Y O O O O Y O Sc Sc O Y O O O O Y O Sc Sc O Y O O O O Y O Sc Sc O Y O O O O Y O Sc Sc O Y O O O O Y O Sc Sc O Y O O O O Y O Sc Sc O O O Y", "substrate_atoms": 96, "positions_from_the_learned_potential_A": [[-3.07, 4.13, 6.58], [-0.75, 5.04, 7.86], [-1.41, 2.42, 7.76], [-2.43, 4.05, 8.26], [-4.9, 1.45, 8.61], [-3.97, 3.06, 8.99], [-3.23, 0.57, 8.89], [-0.8, 1.29, 10.29], [-1.75, 3.9, 10.13], [-3.31, 2.1, 11.47], [-4.03, 4.71, 11.45], [-4.88, 1.15, 12.04], [-2.44, 3.75, 11.96], [-1.56, 0.19, 12.52], [-0.88, 2.78, 12.52], [-3.13, 3.6, 13.79], [-4.2, 1.01, 13.79], [-0.88, 4.43, 15.07], [-1.56, 1.84, 15.07], [-2.44, 3.46, 15.56], [-4.88, 0.87, 15.56], [-4.01, 2.49, 16.06], [-3.32, 5.08, 16.06], [-0.69, 0.72, 17.34], [-1.76, 3.31, 17.34], [-3.32, 1.55, 18.61], [-4.01, 4.14, 18.61], [-4.88, 0.58, 19.11], [-2.44, 3.17, 19.11], [-1.56, 4.79, 19.61], [-0.88, 2.2, 19.61], [-3.13, 3.02, 20.89], [-4.2, 0.43, 20.89], [-0.88, 3.85, 22.16], [-1.56, 1.26, 22.16], [-2.44, 2.88, 22.7], [-4.88, 0.3, 22.64], [-4.04, 1.94, 23.19], [-3.3, 4.53, 23.2], [-0.71, 0.15, 24.52], [-1.7, 2.75, 24.5], [-3.22, 0.92, 25.58], [-4.02, 3.47, 25.58], [-4.79, 5.16, 26.1], [-2.47, 2.55, 26.29], [-1.58, 4.14, 26.91], [-0.88, 1.59, 26.88], [-4.06, 4.78, 27.77], [-7.96, 4.13, 6.58], [-5.63, 5.04, 7.86], [-6.3, 2.42, 7.76], [-7.31, 4.05, 8.26], [-0.01, 1.45, 8.61], [-8.86, 3.06, 8.99], [-8.12, 0.57, 8.89], [-5.68, 1.29, 10.29], [-6.63, 3.9, 10.13], [-8.2, 2.1, 11.47], [-8.91, 4.71, 11.45], [-9.76, 1.15, 12.04], [-7.32, 3.75, 11.96], [-6.45, 0.19, 12.52], [-5.76, 2.78, 12.52], [-8.01, 3.6, 13.79], [-9.08, 1.01, 13.79], [-5.76, 4.43, 15.07], [-6.45, 1.84, 15.07], [-7.32, 3.46, 15.56], [0.0, 0.87, 15.56], [-8.89, 2.49, 16.06], [-8.2, 5.08, 16.06], [-5.57, 0.72, 17.34], [-6.64, 3.31, 17.34], [-8.2, 1.55, 18.61], [-8.89, 4.14, 18.61], [0.0, 0.58, 19.11], [-7.32, 3.17, 19.11], [-6.45, 4.79, 19.61], [-5.76, 2.2, 19.61], [-8.01, 3.02, 20.89], [-9.08, 0.43, 20.89], [-5.76, 3.85, 22.16], [-6.45, 1.26, 22.16], [-7.33, 2.89, 22.66], [-9.77, 0.29, 22.69], [-8.9, 1.93, 23.22], [-8.18, 4.52, 23.21], [-5.64, 0.14, 24.42], [-6.61, 2.74, 24.46], [-8.17, 0.89, 25.76], [-8.94, 3.5, 25.71], [-0.02, 5.14, 26.31], [-7.37, 2.55, 26.19], [-6.36, 4.16, 26.77], [-5.7, 1.62, 26.67], [-9.16, 4.98, 28.07], [-3.98, 0.87, 47.18], [-1.97, 1.69, 47.02], [-3.79, 3.96, 47.0], [-6.1, 0.24, 46.61], [-5.56, 3.62, 45.94], [-0.55, 0.96, 45.89], [-4.37, 1.9, 45.33], [-2.52, 3.27, 45.22], [-7.22, 2.88, 45.1], [-8.88, 0.12, 44.75], [-0.44, 2.54, 44.76], [-1.98, 0.18, 44.66], [-6.79, 0.85, 44.55], [-4.83, 4.43, 44.26], [-3.76, 0.88, 43.6], [-8.65, 3.52, 43.78], [-2.68, 2.5, 43.08], [-0.67, 1.02, 42.81], [-5.55, 1.53, 42.74], [-7.19, 4.45, 42.57], [-8.43, 1.91, 42.43], [-0.33, 4.13, 42.25], [-5.18, 3.61, 42.16], [-3.22, 5.09, 41.9], [-2.11, 3.47, 41.34], [-6.99, 0.88, 41.34], [-1.01, 1.84, 40.75], [-8.84, 3.35, 40.49], [-3.89, 2.81, 40.42], [-5.53, 5.1, 40.22], [-6.79, 2.52, 40.11], [-8.4, 0.23, 39.9], [-3.48, 0.75, 39.83], [-1.51, 4.43, 39.58], [-0.43, 0.88, 38.99], [-5.31, 3.47, 38.99], [-9.11, 2.52, 38.4], [-7.15, 1.02, 38.15], [-2.22, 1.54, 38.07], [-3.84, 4.43, 37.87], [-5.1, 1.84, 37.76], [-6.73, 4.13, 37.56], [-1.78, 3.6, 37.48], [-9.62, 5.11, 37.22], [-8.51, 3.47, 36.63], [-3.63, 0.88, 36.64], [-7.42, 1.84, 36.05], [-5.48, 3.35, 35.79], [-0.53, 2.81, 35.72], [-2.17, 5.1, 35.51], [-3.42, 2.52, 35.4], [-5.04, 0.23, 35.2], [-0.12, 0.75, 35.13], [-7.92, 4.43, 34.87], [-6.83, 0.88, 34.28], [-1.95, 3.47, 34.28], [-5.75, 2.49, 33.68], [-3.77, 1.01, 33.45], [-8.54, 1.52, 33.24], [-0.5, 4.5, 33.22], [-1.72, 1.85, 33.09], [-3.37, 4.09, 32.92], [-8.29, 3.64, 32.73], [-6.21, 5.06, 32.63], [-5.12, 3.48, 31.96], [-0.41, 0.86, 31.77], [-4.07, 1.74, 31.43], [-2.23, 3.3, 31.12], [-6.88, 3.14, 30.75], [-8.65, 5.05, 30.89], [-0.12, 2.63, 30.78], [-1.82, 0.19, 30.53], [-6.81, 0.96, 30.84], [-4.18, 4.02, 30.26], [-3.57, 0.61, 29.48], [-8.79, 3.63, 29.43], [-3.18, 2.25, 28.09], [-5.53, 1.03, 29.27], [-7.68, 2.53, 28.09], [-5.36, 3.09, 28.6]], "relaxed_positions_A": [[-3.07, 4.13, 6.58], [-0.75, 5.04, 7.86], [-1.41, 2.42, 7.76], [-2.43, 4.05, 8.26], [-4.9, 1.45, 8.61], [-3.97, 3.06, 8.99], [-3.23, 0.57, 8.89], [-0.8, 1.29, 10.29], [-1.75, 3.9, 10.13], [-3.31, 2.1, 11.47], [-4.03, 4.71, 11.45], [-4.88, 1.15, 12.04], [-2.44, 3.75, 11.96], [-1.56, 0.19, 12.52], [-0.88, 2.78, 12.52], [-3.13, 3.6, 13.79], [-4.2, 1.01, 13.79], [-0.88, 4.43, 15.07], [-1.56, 1.84, 15.07], [-2.44, 3.46, 15.56], [-4.88, 0.87, 15.56], [-4.01, 2.49, 16.06], [-3.32, 5.08, 16.06], [-0.69, 0.72, 17.34], [-1.76, 3.31, 17.34], [-3.32, 1.55, 18.61], [-4.01, 4.14, 18.61], [-4.88, 0.58, 19.11], [-2.44, 3.17, 19.11], [-1.56, 4.79, 19.61], [-0.88, 2.2, 19.61], [-3.13, 3.02, 20.89], [-4.2, 0.43, 20.89], [-0.88, 3.85, 22.16], [-1.56, 1.26, 22.16], [-2.44, 2.88, 22.69], [-4.88, 0.29, 22.64], [-4.03, 1.92, 23.15], [-3.32, 4.52, 23.16], [-0.68, 0.15, 24.49], [-1.73, 2.76, 24.47], [-3.25, 0.94, 25.56], [-4.01, 3.49, 25.57], [-4.78, 5.17, 26.09], [-2.48, 2.55, 26.27], [-1.58, 4.15, 26.82], [-0.9, 1.59, 26.81], [-4.07, 4.8, 27.76], [-7.96, 4.13, 6.58], [-5.63, 5.04, 7.86], [-6.3, 2.42, 7.76], [-7.31, 4.05, 8.26], [-0.01, 1.45, 8.61], [-8.86, 3.06, 8.99], [-8.12, 0.57, 8.89], [-5.68, 1.29, 10.29], [-6.63, 3.9, 10.13], [-8.2, 2.1, 11.47], [-8.91, 4.71, 11.45], [-9.76, 1.15, 12.04], [-7.32, 3.75, 11.96], [-6.45, 0.19, 12.52], [-5.76, 2.78, 12.52], [-8.01, 3.6, 13.79], [-9.08, 1.01, 13.79], [-5.76, 4.43, 15.07], [-6.45, 1.84, 15.07], [-7.32, 3.46, 15.56], [0.0, 0.87, 15.56], [-8.89, 2.49, 16.06], [-8.2, 5.08, 16.06], [-5.57, 0.72, 17.34], [-6.64, 3.31, 17.34], [-8.2, 1.55, 18.61], [-8.89, 4.14, 18.61], [0.0, 0.58, 19.11], [-7.32, 3.17, 19.11], [-6.45, 4.79, 19.61], [-5.76, 2.2, 19.61], [-8.01, 3.02, 20.89], [-9.08, 0.43, 20.89], [-5.76, 3.85, 22.16], [-6.45, 1.26, 22.16], [-7.33, 2.88, 22.66], [-9.77, 0.29, 22.69], [-8.89, 1.91, 23.18], [-8.2, 4.5, 23.18], [-5.61, 0.15, 24.4], [-6.64, 2.74, 24.44], [-8.19, 0.91, 25.76], [-8.93, 3.52, 25.69], [-0.02, 5.14, 26.3], [-7.38, 2.56, 26.19], [-6.34, 4.16, 26.73], [-5.71, 1.62, 26.64], [-9.18, 4.98, 28.04], [-3.97, 0.9, 47.17], [-1.96, 1.72, 47.02], [-3.78, 3.99, 46.99], [-6.09, 0.27, 46.61], [-5.55, 3.65, 45.94], [-0.54, 0.99, 45.89], [-4.36, 1.93, 45.33], [-2.51, 3.3, 45.22], [-7.22, 2.91, 45.1], [-8.87, 0.15, 44.75], [-0.44, 2.57, 44.76], [-1.98, 0.21, 44.66], [-6.78, 0.88, 44.55], [-4.83, 4.46, 44.26], [-3.76, 0.91, 43.6], [-8.64, 3.56, 43.78], [-2.67, 2.53, 43.08], [-0.66, 1.05, 42.81], [-5.54, 1.56, 42.74], [-7.19, 4.48, 42.56], [-8.43, 1.95, 42.43], [-0.32, 4.17, 42.25], [-5.17, 3.64, 42.16], [-3.21, 5.12, 41.9], [-2.1, 3.5, 41.34], [-6.99, 0.91, 41.34], [-1.01, 1.87, 40.75], [-8.83, 3.38, 40.49], [-3.88, 2.85, 40.42], [-5.52, 5.13, 40.22], [-6.78, 2.55, 40.1], [-8.4, 0.26, 39.9], [-3.47, 0.78, 39.83], [-1.5, 4.46, 39.58], [-0.42, 0.91, 38.99], [-5.31, 3.5, 38.99], [-9.1, 2.55, 38.4], [-7.14, 1.05, 38.14], [-2.21, 1.57, 38.07], [-3.83, 4.46, 37.87], [-5.09, 1.87, 37.76], [-6.73, 4.16, 37.55], [-1.78, 3.63, 37.48], [-9.61, 5.14, 37.22], [-8.51, 3.5, 36.63], [-3.63, 0.91, 36.63], [-7.41, 1.87, 36.05], [-5.47, 3.38, 35.79], [-0.52, 2.85, 35.71], [-2.16, 5.13, 35.51], [-3.42, 2.55, 35.4], [-5.04, 0.26, 35.2], [-0.11, 0.78, 35.12], [-7.91, 4.46, 34.87], [-6.83, 0.91, 34.28], [-1.94, 3.5, 34.28], [-5.74, 2.51, 33.64], [-3.76, 1.04, 33.46], [-8.52, 1.55, 33.21], [-0.5, 4.52, 33.19], [-1.71, 1.88, 33.07], [-3.37, 4.13, 32.9], [-8.27, 3.68, 32.74], [-6.21, 5.06, 32.63], [-5.1, 3.51, 31.95], [-0.38, 0.9, 31.77], [-4.08, 1.75, 31.41], [-2.2, 3.34, 31.14], [-6.84, 3.2, 30.67], [-8.62, 5.09, 30.89], [-0.08, 2.67, 30.77], [-1.8, 0.22, 30.52], [-6.78, 1.01, 30.87], [-4.13, 4.03, 30.23], [-3.56, 0.64, 29.49], [-8.75, 3.66, 29.45], [-3.18, 2.27, 28.04], [-5.53, 1.05, 29.27], [-7.68, 2.54, 28.07], [-5.38, 3.12, 28.61]], "largest_force_eV_per_A": 0.071}, "notes_on_the_results": {"warnings": ["Alone, the slab of TeO₃ has states deep in its gap, as a face that isn't fully reconstructed does. Its bare levels, the dipole and the work may therefore be far from a real surface's, and so may the line-up where the crystals hardly bond.", "In the slab of YScO₃, the elements' potentials have shifted from the bulk's by amounts that differ by 0.25 eV, and their mean places its edges.", "YScO₃'s bare levels, and so the dipole, are those of its partly filled plane, and may be far from a real surface's. So may the line-up, where the crystals hardly bond.", "The joined cell has rearranged, moving an atom of O in YScO₃ by 2.1 Å, and another search could end elsewhere."]}, "run_times": ["structure search with the learned potential PET-MAD and D3 (176 atoms): 636 s on 16 vCPUs (AMD EPYC).", "r²SCAN+rVV10 potentials and edges of a bulk crystal in our DFT code, 2 runs (8 to 20 atoms): 7 to 13 s each on 16 vCPUs (AMD EPYC, Intel Xeon).", "HSE06 band edges of a bulk crystal in our DFT code (8 atoms): 11 s on 16 vCPUs (AMD EPYC).", "HSE06 band edges of a bulk crystal in our DFT code (20 atoms): 14 s on 60 vCPUs (AMD EPYC).", "r²SCAN+rVV10 relaxation of a slab in our DFT code, 5 runs (80 to 176 atoms): 48 to 709 s each on 16 vCPUs (AMD EPYC).", "r²SCAN+rVV10 single point of a slab in our DFT code, 5 runs (80 to 176 atoms): 23 to 123 s each on 16 vCPUs (AMD EPYC)."]}